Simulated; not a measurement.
{"material": "C2/m In₂Ge₂O₇(110) on P3₁21 Te(10-10)", "family": "junctions of semiconductors and insulators", "design": {"substrate": "Te", "film": "In2Ge2O7", "fit": 1}, "method": "One abrupt interface between two stoichiometric slabs in vacuum, at 0 K, with the film strained to the substrate. Indices are on the axes of each space group's standard setting. Each crystal was relaxed beforehand in r²SCAN+rVV10 in VASP. The learned potential PET-MAD ranked its faces and endings, and with D3 chose the arrangement, and but for magnetic metals and some other magnets set the film's thinning and inner displacements and each slab's far face, which DFT holds as they are. r²SCAN+rVV10 in our DFT code (PAW, 480 eV, dipole correction) relaxed up to 6 Å on each side of the interface, and the same atoms of each slab alone, for up to three pairs of endings. The values are those of the pair with the highest work of separation less the cost of its two cuts, which is the potential's less what the bare slabs gain in DFT. Band edges are those of the unstrained bulk crystals in HSE06, plus any spin–orbit shift from r²SCAN in VASP, lined up by the atoms' potentials in each slab's middle, and followed to the interface along any field there.", "check_against_measurements": {"summary": "The valence offsets were compared with published measurements on 103 pairs, whatever face was measured, and the conduction offsets on 40, many of them derived from measured gaps. They were 0.91 and 0.93 eV off (root mean square). Half of the valence offsets were within 0.38 eV, but 19 missed by over 1 eV, and the worst by 3.9 eV. Sorted afterwards, those with a face that is said to be made neutral by a partly filled plane, or with a warning of a field, did no better than predicting no change, and those with a gap of over 6 eV were about 1.2 eV off. The work and the dipole are unchecked. About a fifth of the library was added after this comparison: most of its magnets, ordered alloys and semimetals, every crystal of over 24 atoms, and those with Pr, Nd or a noble gas.", "properties": {"valence offset": {"bar": "missed, with a mean error in a change of 0.92 eV, against a bar of 0.35 and 1.76 for predicting no change", "least_change_taken_as_resolved": "0.95 eV"}, "conduction offset": {"bar": "missed, with a mean error in a change of 0.70 eV, against a bar of 0.35 and 1.42 for predicting no change", "least_change_taken_as_resolved": "0.95 eV"}}}, "warnings": ["Nothing tests how far the two crystals would react in time, or whether this interface could be grown. Other faces, endings or oxygen contents can give very different values."], "caution": "Some of these results are doubtful; see the notes after them.", "substrate": {"formula": "Te", "space_group": "P3_121", "lattice_lengths_A": [4.467, 4.467, 5.95], "face": "(10-10)", "cells_in_the_ending": 1, "outer_planes_before_relaxing": "Te, Te at 1.0 Å, Te at 2.1 Å", "hse06_gap_eV": 0.41, "r2scan_rvv10_gap_without_spin_orbit_coupling_eV": 0.34, "spin_orbit_coupling_included": true, "bare_ionisation_energy_eV": 4.7, "bare_electron_affinity_eV": 4.29}, "film": {"formula": "In2Ge2O7", "space_group": "C2/m", "lattice_lengths_A": [6.693, 8.808, 4.938], "face": "(110)", "cells_in_the_ending": 1, "outer_planes_before_relaxing": "O₂, In at 0.5 Å, Ge at 0.9 Å, O at 1.8 Å", "on_the_relaxed_bare_face": "each element's outermost atom lies at a depth of 0.0 Å for O, 0.8 Å for In and 1.0 Å for Ge", "note": "The lattice lengths are the unstrained crystal's, and the bare levels the strained film's.", "hse06_gap_eV": 3.88, "r2scan_rvv10_gap_without_spin_orbit_coupling_eV": 2.72, "spin_orbit_coupling_included": true, "bare_ionisation_energy_eV": 9.05, "bare_electron_affinity_eV": 5.17}, "fit": "4 cells of In₂Ge₂O₇(110) on 4 of Te(10-10), with [1-14] along [2-42-3], in 106.3 Å² and 248 atoms; the film is strained by +1.1% and −3.0% in the plane and +1.1% along its normal", "values": {"valence_offset_eV": -3.7, "conduction_offset_eV": -0.24, "work_of_separation_J_per_m2": 0.34, "shortest_distance_across_A": 2.6, "interface_dipole_eV": 0.64, "alignment": "staggered (type II), with the lower conduction edge in In₂Ge₂O₇ and the higher valence edge in Te"}, "standard_errors": {"valence_offset_eV": 0.2, "conduction_offset_eV": 0.2, "interface_dipole_eV": 0.2}, "definitions": {"valence_offset_eV": "The film's valence edge less the substrate's.", "conduction_offset_eV": "The film's conduction edge less the substrate's.", "work_of_separation_J_per_m2": "The energy to part the interface into two relaxed slabs, with the film still strained.", "shortest_distance_across_A": "The shortest distance between an atom of the substrate and one of the film.", "interface_dipole_eV": "How far joining raises the film's levels against the substrate's, from where a common vacuum level puts them.", "standard_errors": "Rough allowances for tied endings, a field in a slab, charge in r²SCAN's bands or a semimetal's gap on the k-mesh. They aren't statistical, and leave out the method's own error."}, "search": ["the learned potential PET-MAD, with D3's dispersion, relaxed 32 placings, and has a work of separation of 0.35 J/m² for this one", "Te ends, before relaxing and in one cell of its face, in Te, Te at 1.0 Å, Te at 2.1 Å", "In₂Ge₂O₇ ends, before relaxing and in one cell of its face, in O₂, In at 0.5 Å, Ge at 0.9 Å, O at 1.8 Å"], "other_endings": [], "bonding": "shortest distance across 2.60 Å (O–Te, the film's atom first); contacts within 1.17 times their covalent radii and 0.7 Å of both atoms' shortest: In–Te 0.9 per nm² at 3.01 Å", "structure": {"cell_A": [[8.933, 5.95, 0.0], [-8.933, 5.95, 0.0], [0.0, 0.0, 57.6]], "symbols": "Te Te Te Te Te Te Te Te Te Te Te Te Te Te Te Te Te Te Te Te Te Te Te Te Te Te Te Te Te Te Te Te Te Te Te Te Te Te Te Te Te Te Te Te Te Te Te Te Te Te Te Te Te Te Te Te Te Te Te Te Te Te Te Te Te Te Te Te Te Te Te Te O O In Ge O O O Ge In O O O O In Ge O O O Ge In O O O O In Ge O O O Ge In O O O O In Ge O O O Ge In O O O O In Ge O O O Ge In O O O O In Ge O O O Ge In O O O O In Ge O O O Ge In O O O O In Ge O O O Ge In O O O O In Ge O O O Ge In O O O O In Ge O O O Ge In O O O O In Ge O O O Ge In O O O O In Ge O O O Ge In O O O O In Ge O O O Ge In O O O O In Ge O O O Ge In O O O O In Ge O O O Ge In O O O O In Ge O O O Ge In O O", "substrate_atoms": 72, "positions_from_the_learned_potential_A": [[-1.72, 5.84, 6.74], [-3.4, 7.85, 7.66], [-1.65, 9.83, 8.77], [-3.89, 5.94, 10.66], [-1.18, 7.93, 11.68], [5.06, 3.97, 12.7], [-1.64, 5.95, 14.52], [-3.42, 7.93, 15.55], [-1.64, 9.92, 16.57], [-3.87, 5.95, 18.39], [-1.18, 7.93, 19.41], [5.06, 3.97, 20.44], [-1.64, 5.95, 22.26], [-3.42, 7.93, 23.28], [-1.62, 9.91, 24.29], [-4.07, 6.04, 26.35], [-1.45, 8.05, 27.37], [4.94, 4.23, 28.19], [-6.18, 5.84, 6.74], [1.07, 1.9, 7.66], [2.82, 3.88, 8.77], [-8.36, 5.94, 10.66], [-5.65, 7.93, 11.68], [0.59, 3.97, 12.7], [-6.11, 5.95, 14.52], [1.05, 1.98, 15.55], [2.83, 3.97, 16.57], [-8.34, 5.95, 18.39], [-5.65, 7.93, 19.41], [0.59, 3.97, 20.44], [-6.11, 5.95, 22.26], [1.05, 1.98, 23.28], [2.79, 4.01, 24.33], [-8.35, 6.1, 26.18], [3.15, 2.15, 27.47], [0.12, 4.06, 28.31], [2.75, 5.84, 6.74], [1.07, 7.85, 7.66], [2.82, 9.83, 8.77], [0.57, 5.94, 10.66], [3.28, 7.93, 11.68], [0.59, 9.92, 12.7], [2.83, 5.95, 14.52], [1.05, 7.93, 15.55], [2.83, 9.92, 16.57], [0.59, 5.95, 18.39], [3.28, 7.93, 19.41], [0.59, 9.92, 20.44], [2.83, 5.95, 22.26], [1.05, 7.93, 23.28], [2.83, 9.9, 24.3], [0.23, 6.01, 26.3], [3.22, 7.84, 27.0], [0.63, 9.82, 28.04], [7.22, 5.84, 6.74], [5.54, 7.85, 7.66], [-1.65, 3.88, 8.77], [5.04, 5.94, 10.66], [-1.18, 1.98, 11.68], [-3.87, 3.97, 12.7], [7.29, 5.95, 14.52], [5.52, 7.93, 15.55], [-1.64, 3.97, 16.57], [5.06, 5.95, 18.39], [-1.18, 1.98, 19.41], [-3.87, 3.97, 20.44], [7.29, 5.95, 22.26], [5.52, 7.93, 23.28], [-1.7, 3.99, 24.35], [5.03, 5.89, 25.95], [-1.36, 1.98, 27.13], [-4.06, 3.82, 28.09], [3.07, 2.13, 50.86], [2.32, 6.03, 50.62], [-4.11, 8.82, 50.06], [3.9, 6.2, 49.87], [4.33, 4.69, 49.03], [3.88, 7.46, 48.65], [-4.29, 8.19, 48.07], [-3.56, 6.8, 47.31], [4.29, 4.08, 46.97], [2.3, 4.19, 46.31], [6.4, 4.32, 46.52], [-4.3, 8.46, 45.45], [4.22, 5.71, 45.43], [2.2, 5.85, 44.87], [5.68, 6.09, 44.52], [6.3, 4.69, 43.67], [3.01, 2.73, 43.27], [1.93, 5.22, 42.86], [2.55, 3.82, 42.0], [6.02, 4.05, 41.66], [4.01, 4.19, 41.1], [3.6, 7.37, 41.09], [1.87, 5.46, 40.15], [5.93, 5.68, 40.12], [3.91, 5.82, 39.57], [-3.78, 7.55, 39.22], [1.3, 3.17, 38.36], [-4.22, 8.65, 37.96], [3.64, 5.19, 37.55], [4.26, 3.79, 36.7], [3.27, 7.0, 36.35], [5.72, 4.16, 35.79], [3.08, 2.88, 35.78], [3.53, 5.54, 34.68], [-3.51, 7.16, 34.96], [5.64, 5.77, 34.29], [2.33, 4.56, 33.88], [3.0, 3.13, 33.11], [-2.98, 8.36, 32.72], [5.51, 5.15, 32.21], [-2.92, 9.57, 31.48], [2.83, 2.37, 31.18], [3.17, 6.85, 30.54], [4.65, 3.11, 30.44], [-1.4, 5.11, 50.86], [-2.14, 9.0, 50.62], [0.35, 5.84, 50.06], [-0.57, 9.18, 49.87], [-0.14, 7.66, 49.03], [-0.58, 10.44, 48.65], [0.18, 5.22, 48.07], [0.9, 3.82, 47.31], [-0.17, 7.05, 46.97], [-2.17, 7.16, 46.31], [1.93, 7.29, 46.52], [0.16, 5.49, 45.45], [-0.25, 8.68, 45.43], [-2.26, 8.83, 44.87], [1.21, 9.06, 44.52], [1.83, 7.66, 43.67], [-1.46, 5.71, 43.27], [-2.54, 8.19, 42.86], [-1.91, 6.79, 42.0], [1.56, 7.02, 41.66], [-0.46, 7.16, 41.1], [-0.87, 10.35, 41.09], [-2.59, 8.44, 40.15], [1.46, 8.66, 40.12], [-0.55, 8.8, 39.57], [0.68, 4.57, 39.22], [-3.16, 6.14, 38.36], [0.25, 5.68, 37.96], [-0.83, 8.16, 37.55], [-0.2, 6.76, 36.7], [-1.2, 9.97, 36.35], [1.25, 7.14, 35.79], [-1.39, 5.85, 35.78], [-0.91, 8.52, 34.71], [0.94, 4.19, 34.88], [1.18, 8.77, 34.27], [-2.12, 7.5, 33.96], [-1.39, 6.14, 33.13], [1.62, 5.39, 32.51], [1.2, 8.19, 32.18], [1.62, 6.69, 31.35], [-1.49, 5.5, 31.14], [-1.37, 9.73, 30.71], [0.24, 6.34, 30.32], [5.3, 6.6, 50.86], [-4.38, 4.54, 50.62], [-1.88, 1.38, 50.06], [-2.8, 4.72, 49.87], [-2.37, 3.2, 49.03], [-2.82, 5.98, 48.65], [6.88, 6.7, 48.07], [7.6, 5.31, 47.31], [-2.41, 2.59, 46.97], [4.53, 8.65, 46.31], [-0.3, 2.83, 46.52], [6.86, 6.98, 45.45], [-2.48, 4.22, 45.43], [-4.5, 4.36, 44.87], [-1.02, 4.6, 44.52], [-0.4, 3.2, 43.67], [5.24, 7.19, 43.27], [-4.77, 3.73, 42.86], [4.79, 8.28, 42.0], [-0.68, 2.56, 41.66], [-2.69, 2.7, 41.1], [-3.1, 5.88, 41.09], [-4.83, 3.97, 40.15], [-0.77, 4.19, 40.12], [-2.79, 4.33, 39.57], [7.38, 6.06, 39.22], [3.54, 7.63, 38.36], [6.95, 7.17, 37.96], [-3.06, 3.7, 37.55], [-2.44, 2.3, 36.7], [-3.43, 5.51, 36.35], [-0.98, 2.67, 35.79], [5.31, 7.34, 35.78], [-3.16, 4.08, 34.68], [7.65, 5.66, 34.88], [-1.06, 4.3, 34.28], [-4.32, 3.05, 33.89], [5.39, 7.6, 33.17], [-0.63, 0.84, 32.52], [-1.05, 3.69, 32.19], [-0.7, 2.15, 31.38], [5.1, 7.0, 31.21], [-3.47, 5.47, 30.59], [-2.11, 1.81, 30.38], [0.84, 9.57, 50.86], [0.09, 1.56, 50.62], [-6.35, 4.36, 50.06], [1.66, 1.74, 49.87], [-6.84, 6.18, 49.03], [1.65, 3.0, 48.65], [2.41, 9.68, 48.07], [3.14, 8.28, 47.31], [-6.87, 5.57, 46.97], [0.07, 11.63, 46.31], [-4.77, 5.81, 46.52], [2.4, 9.95, 45.45], [-6.95, 7.2, 45.43], [-0.03, 1.39, 44.87], [-5.49, 7.58, 44.52], [-4.87, 6.17, 43.67], [0.77, 10.17, 43.27], [-0.3, 0.75, 42.86], [0.32, 11.25, 42.0], [-5.14, 5.54, 41.66], [-7.16, 5.68, 41.1], [1.37, 2.91, 41.09], [-0.36, 1.0, 40.15], [-5.24, 7.17, 40.12], [1.68, 1.36, 39.57], [2.92, 9.03, 39.22], [-0.93, 10.61, 38.36], [2.48, 10.14, 37.96], [-7.53, 6.67, 37.55], [-6.9, 5.27, 36.7], [1.03, 2.53, 36.35], [-5.45, 5.65, 35.79], [0.84, 10.32, 35.78], [1.3, 1.1, 34.68], [3.19, 8.64, 34.84], [-5.5, 7.29, 34.31], [-8.81, 6.02, 33.91], [0.88, 10.6, 33.12], [-4.91, 3.76, 32.39], [-5.51, 6.61, 32.27], [-5.03, 5.16, 31.36], [0.67, 9.99, 31.12], [0.86, 2.29, 30.55], [-6.45, 4.85, 30.37]], "relaxed_positions_A": [[-1.72, 5.84, 6.74], [-3.4, 7.85, 7.66], [-1.65, 9.83, 8.77], [-3.89, 5.94, 10.66], [-1.18, 7.93, 11.68], [5.06, 3.97, 12.7], [-1.64, 5.95, 14.52], [-3.42, 7.93, 15.55], [-1.64, 9.92, 16.57], [-3.87, 5.95, 18.39], [-1.18, 7.93, 19.41], [5.06, 3.97, 20.44], [-1.64, 5.95, 22.26], [-3.42, 7.93, 23.28], [-1.63, 9.9, 24.28], [-4.02, 6.04, 26.32], [-1.4, 8.02, 27.33], [4.96, 4.23, 28.16], [-6.18, 5.84, 6.74], [1.07, 1.9, 7.66], [2.82, 3.88, 8.77], [-8.36, 5.94, 10.66], [-5.65, 7.93, 11.68], [0.59, 3.97, 12.7], [-6.11, 5.95, 14.52], [1.05, 1.98, 15.55], [2.83, 3.97, 16.57], [-8.34, 5.95, 18.39], [-5.65, 7.93, 19.41], [0.59, 3.97, 20.44], [-6.11, 5.95, 22.26], [1.05, 1.98, 23.28], [2.79, 4.0, 24.32], [-8.35, 6.1, 26.17], [3.19, 2.14, 27.45], [0.18, 4.06, 28.32], [2.75, 5.84, 6.74], [1.07, 7.85, 7.66], [2.82, 9.83, 8.77], [0.57, 5.94, 10.66], [3.28, 7.93, 11.68], [0.59, 9.92, 12.7], [2.83, 5.95, 14.52], [1.05, 7.93, 15.55], [2.83, 9.92, 16.57], [0.59, 5.95, 18.39], [3.28, 7.93, 19.41], [0.59, 9.92, 20.44], [2.83, 5.95, 22.26], [1.05, 7.93, 23.28], [2.82, 9.92, 24.3], [0.29, 6.0, 26.3], [3.26, 7.84, 27.01], [0.66, 9.83, 28.05], [7.22, 5.84, 6.74], [5.54, 7.85, 7.66], [-1.65, 3.88, 8.77], [5.04, 5.94, 10.66], [-1.18, 1.98, 11.68], [-3.87, 3.97, 12.7], [7.29, 5.95, 14.52], [5.52, 7.93, 15.55], [-1.64, 3.97, 16.57], [5.06, 5.95, 18.39], [-1.18, 1.98, 19.41], [-3.87, 3.97, 20.44], [7.29, 5.95, 22.26], [5.52, 7.93, 23.28], [-1.69, 3.99, 24.34], [5.06, 5.92, 25.93], [-1.33, 1.98, 27.12], [-4.01, 3.86, 28.07], [3.09, 2.11, 50.82], [2.34, 6.0, 50.58], [-4.09, 8.8, 50.02], [3.92, 6.18, 49.84], [4.35, 4.67, 49.0], [3.91, 7.44, 48.62], [-4.27, 8.17, 48.04], [-3.54, 6.77, 47.27], [4.32, 4.06, 46.93], [2.32, 4.16, 46.28], [6.42, 4.29, 46.48], [-4.28, 8.44, 45.42], [4.24, 5.69, 45.39], [2.23, 5.83, 44.83], [5.7, 6.06, 44.49], [6.32, 4.66, 43.63], [3.03, 2.71, 43.23], [1.95, 5.19, 42.82], [2.58, 3.79, 41.97], [6.05, 4.03, 41.62], [4.03, 4.17, 41.06], [3.62, 7.35, 41.05], [1.9, 5.44, 40.11], [5.95, 5.66, 40.09], [3.93, 5.8, 39.53], [-3.76, 7.52, 39.18], [1.33, 3.15, 38.33], [-4.19, 8.63, 37.93], [3.66, 5.16, 37.52], [4.29, 3.76, 36.66], [3.29, 6.97, 36.32], [5.74, 4.14, 35.76], [3.1, 2.86, 35.75], [3.56, 5.5, 34.68], [-3.49, 7.15, 34.98], [5.67, 5.76, 34.23], [2.33, 4.56, 33.86], [2.95, 3.13, 33.06], [-3.04, 8.49, 32.85], [5.53, 5.16, 32.17], [-2.92, 9.55, 31.48], [2.85, 2.35, 31.12], [3.19, 6.8, 30.54], [4.68, 3.04, 30.45], [-1.38, 5.09, 50.82], [-2.12, 8.98, 50.58], [0.38, 5.82, 50.02], [-0.55, 9.16, 49.84], [-0.12, 7.64, 49.0], [-0.56, 10.42, 48.62], [0.2, 5.19, 48.04], [0.93, 3.8, 47.27], [-0.15, 7.03, 46.93], [-2.14, 7.14, 46.28], [1.95, 7.27, 46.48], [0.19, 5.47, 45.42], [-0.22, 8.66, 45.39], [-2.24, 8.8, 44.83], [1.23, 9.04, 44.49], [1.85, 7.64, 43.63], [-1.44, 5.68, 43.23], [-2.51, 8.17, 42.82], [-1.89, 6.77, 41.97], [1.58, 7.0, 41.62], [-0.43, 7.14, 41.06], [-0.84, 10.32, 41.05], [-2.57, 8.41, 40.11], [1.49, 8.63, 40.09], [-0.53, 8.77, 39.53], [0.71, 4.55, 39.18], [-3.14, 6.12, 38.33], [0.27, 5.65, 37.93], [-0.8, 8.14, 37.52], [-0.18, 6.74, 36.66], [-1.18, 9.95, 36.32], [1.28, 7.11, 35.76], [-1.37, 5.83, 35.75], [-0.87, 8.48, 34.7], [0.96, 4.19, 34.88], [1.2, 8.77, 34.21], [-2.12, 7.51, 33.95], [-1.44, 6.15, 33.07], [1.56, 5.47, 32.58], [1.25, 8.22, 32.14], [1.65, 6.7, 31.34], [-1.45, 5.5, 31.07], [-1.35, 9.65, 30.76], [0.28, 6.34, 30.3], [5.32, 6.57, 50.82], [-4.36, 4.51, 50.58], [-1.86, 1.36, 50.02], [-2.78, 4.69, 49.84], [-2.35, 3.18, 49.0], [-2.79, 5.95, 48.62], [6.9, 6.68, 48.04], [7.63, 5.29, 47.27], [-2.38, 2.57, 46.93], [4.56, 8.63, 46.28], [-0.28, 2.81, 46.48], [6.89, 6.95, 45.42], [-2.46, 4.2, 45.39], [-4.47, 4.34, 44.83], [-1.0, 4.58, 44.49], [-0.38, 3.17, 43.63], [5.26, 7.17, 43.23], [-4.75, 3.7, 42.82], [4.81, 8.26, 41.97], [-0.65, 2.54, 41.62], [-2.67, 2.68, 41.06], [-3.08, 5.86, 41.05], [-4.8, 3.95, 40.11], [-0.75, 4.17, 40.09], [-2.76, 4.31, 39.53], [7.41, 6.03, 39.18], [3.56, 7.61, 38.33], [6.97, 7.14, 37.93], [-3.04, 3.67, 37.52], [-2.41, 2.28, 36.66], [-3.41, 5.48, 36.32], [-0.96, 2.65, 35.76], [5.33, 7.32, 35.75], [-3.13, 4.05, 34.66], [7.67, 5.64, 34.88], [-1.03, 4.31, 34.22], [-4.32, 3.04, 33.86], [5.36, 7.59, 33.13], [-0.71, 0.92, 32.6], [-1.01, 3.7, 32.16], [-0.69, 2.14, 31.36], [5.12, 6.99, 31.15], [-3.45, 5.46, 30.58], [-2.08, 1.79, 30.35], [0.86, 9.55, 50.82], [0.11, 1.54, 50.58], [-6.32, 4.33, 50.02], [1.69, 1.72, 49.84], [-6.82, 6.15, 49.0], [1.67, 2.98, 48.62], [2.43, 9.66, 48.04], [3.16, 8.26, 47.27], [-6.85, 5.54, 46.93], [0.09, 11.6, 46.28], [-4.75, 5.78, 46.48], [2.42, 9.93, 45.42], [-6.92, 7.17, 45.39], [-0.01, 1.36, 44.83], [-5.47, 7.55, 44.49], [-4.85, 6.15, 43.63], [0.8, 10.15, 43.23], [-0.28, 0.73, 42.82], [0.34, 11.23, 41.97], [-5.12, 5.51, 41.62], [-7.13, 5.65, 41.06], [1.39, 2.89, 41.05], [-0.34, 0.97, 40.11], [-5.21, 7.14, 40.09], [1.7, 1.33, 39.53], [2.94, 9.01, 39.18], [-0.91, 10.58, 38.33], [2.51, 10.12, 37.93], [-7.5, 6.65, 37.52], [-6.88, 5.25, 36.66], [1.06, 2.51, 36.32], [-5.42, 5.62, 35.76], [0.87, 10.29, 35.75], [1.33, 1.06, 34.68], [3.2, 8.64, 34.83], [-5.47, 7.3, 34.26], [-8.81, 6.03, 33.89], [0.85, 10.61, 33.07], [-4.94, 3.78, 32.4], [-5.46, 6.61, 32.26], [-5.01, 5.16, 31.34], [0.69, 10.0, 31.05], [0.87, 2.2, 30.56], [-6.43, 4.9, 30.35]], "largest_force_eV_per_A": 0.074}, "notes_on_the_results": {"warnings": ["In r²SCAN's narrower gaps the two crystals' bands overlap, so charge that passes between them may make the offsets too small."]}, "run_times": ["structure search with the learned potential PET-MAD and D3 (248 atoms): 736 s on 16 vCPUs (AMD EPYC).", "r²SCAN+rVV10 potentials and edges of a bulk crystal in our DFT code, 2 runs (3 to 11 atoms): 4 to 6 s each on 16 vCPUs (AMD EPYC).", "HSE06 band edges of a bulk crystal in our DFT code, 2 runs (3 to 11 atoms): 7 to 14 s each on 16 vCPUs (AMD EPYC, Intel Xeon).", "r²SCAN+rVV10 relaxation of a slab in our DFT code, 3 runs (72 to 248 atoms): 100 to 1,090 s each on 16 vCPUs (AMD EPYC).", "r²SCAN+rVV10 single point of a slab in our DFT code, 3 runs (72 to 248 atoms): 38 to 368 s each on 16 vCPUs (AMD EPYC)."]}